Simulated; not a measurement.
{"series": "added N, on a rearranged form of bare C54-TiSi₂(001)", "what_changes": "the coverage", "about": "These values are gathered from the members' own records, and the series may have further members that aren't given here. A pair of members is compared in the methods that have both. The methods disagree on it if two put it in opposite orders, each by more than any stated margin, and it's otherwise too close to tell if one is within that margin. Signs are counted likewise. A percentage is null where the mean size is within the margin. Agreement between methods doesn't show that they're right.", "quantities": [{"quantity": "the mean energy of 1/2 N₂(g) → N(surface), in eV", "methods_and_checks": ["r²SCAN+rVV10, on the lowest structures that a search on learned potentials and DFT's relaxations found. A mean or a change counts from the starting surface. RPBE and rev-vdW-DF2 are single points on the r²SCAN+rVV10 structures and lattice, and of those only rev-vdW-DF2 has dispersion. The cell keeps the untreated lattice, so a modified layer can be strained. Energies have no zero-point, thermal or spin–orbit terms, and none is a barrier. These values haven't been checked against measurements. The starting surface is a rearranged form, which a search with nothing added found below the surface as it was first made."], "members": [{"member": "0.6 per nm², or 1/8 for each (1×1) cell of the unreconstructed face", "note": "Back bonds broken in the cell: 11. Added atoms that lie beneath a neighbour: 0. Atoms other than H, N, O, S and halogens that lie over 1.2 Å from the starting places that they best match: 3 Si (up to 3.2 Å; 1 lifted by over 1.5 Å, and at most 1.5) and 1 Ti (up to 1.7 Å). New bonds among the surface's own atoms: 1 Ti–Ti, 6 Si–Ti and 4 Si–Si.", "r²SCAN+rVV10": -1.76, "RPBE": -0.97, "rev-vdW-DF2": -1.48}, {"member": "3.8 per nm², or 3/4 for each (1×1) cell of the unreconstructed face", "note": "Back bonds broken in the cell: 19. Added atoms that lie beneath a neighbour: 0. Atoms other than H, N, O, S and halogens that lie over 1.2 Å from the starting places that they best match: 2 Si (up to 4.7 Å). New bonds among the surface's own atoms: 11 Si–Si and 1 Si–Ti.", "r²SCAN+rVV10": -1.72, "RPBE": -1.05, "rev-vdW-DF2": -1.55}, {"member": "5.1 per nm², or 1 for each (1×1) cell of the unreconstructed face", "note": "Back bonds broken in the cell: 18. Added atoms that lie beneath a neighbour: 1. Atoms other than H, N, O, S and halogens that lie over 1.2 Å from the starting places that they best match: 2 Si (up to 2.2 Å). New bonds among the surface's own atoms: 1 Ti–Ti.", "r²SCAN+rVV10": -1.69, "RPBE": -1.0, "rev-vdW-DF2": -1.54}, {"member": "7.7 per nm², or 3/2 for each (1×1) cell of the unreconstructed face", "note": "Back bonds broken in the cell: 21. Added atoms that lie beneath a neighbour: 0. Atoms other than H, N, O, S and halogens that lie over 1.2 Å from the starting places that they best match: 3 Si (up to 3.9 Å) and 2 Ti (up to 3.8 Å). New bonds among the surface's own atoms: 1 Ti–Ti, 11 Si–Ti and 6 Si–Si. These changes count from a shifted, turned or mirrored copy of the starting surface, which is nearer to this structure. These changes count from the rearranged start. Of the back bonds of the surface as it was first made it breaks fewer (11), so some may only undo that rearrangement.", "r²SCAN+rVV10": -1.65, "RPBE": -0.95, "rev-vdW-DF2": -1.47}, {"member": "11.5 per nm², or 9/4 for each (1×1) cell of the unreconstructed face", "note": "Back bonds broken in the cell: 37. Added atoms that lie beneath a neighbour: 5. Atoms other than H, N, O, S and halogens that lie over 1.2 Å from the starting places that they best match: 5 Si (up to 2.8 Å) and 3 Ti (up to 3.8 Å; 1 lifted by over 1.5 Å, and at most 2.3). With so many moved, another matching of the atoms could give far fewer broken and new bonds. New bonds among the surface's own atoms: 4 Si–Si and 6 Si–Ti. These changes count from the rearranged start. Of the back bonds of the surface as it was first made it breaks fewer (36), so some may only undo that rearrangement.", "r²SCAN+rVV10": -1.71, "RPBE": -1.01, "rev-vdW-DF2": -1.52}, {"member": "15.3 per nm², or 3 for each (1×1) cell of the unreconstructed face", "note": "Back bonds broken in the cell: 54. Added atoms that lie beneath a neighbour: 8. Atoms other than H, N, O, S and halogens that lie over 1.2 Å from the starting places that they best match: 5 Si (up to 2.9 Å) and 4 Ti (up to 4.1 Å; 2 lifted by over 1.5 Å, and at most 2.4). With so many moved, another matching of the atoms could give far fewer broken and new bonds. New bonds among the surface's own atoms: 5 Si–Ti and 3 Si–Si. These changes count from a shifted, turned or mirrored copy of the starting surface, which is nearer to this structure. These changes count from the rearranged start. Of the back bonds of the surface as it was first made it breaks fewer (51), so some may only undo that rearrangement.", "r²SCAN+rVV10": -1.72, "RPBE": -1.01, "rev-vdW-DF2": -1.52}], "agreement": {"margin": 0.03, "all methods": {"on_each_member's_sign": {"agree": 6, "disagree": 0}, "on_each_pair's_order": {"agree": 4, "disagree": 4, "too_close_to_tell": 7}}, "RPBE against r²SCAN+rVV10": {"on_each_member's_sign": {"agree": 6, "disagree": 0}, "on_each_pair's_order": {"agree": 4, "disagree": 3, "too_close_to_tell": 8}, "mean_difference": 0.71, "mean_absolute_difference_as_percent_of_the_mean_size": 41.6, "mean_absolute_difference_in_changes_between_members_as_percent_of_their_mean_size": 101.5}, "rev-vdW-DF2 against r²SCAN+rVV10": {"on_each_member's_sign": {"agree": 6, "disagree": 0}, "on_each_pair's_order": {"agree": 4, "disagree": 4, "too_close_to_tell": 7}, "mean_difference": 0.195, "mean_absolute_difference_as_percent_of_the_mean_size": 11.4, "mean_absolute_difference_in_changes_between_members_as_percent_of_their_mean_size": 115.4}}}, {"quantity": "the change of the work function, in eV", "methods_and_checks": ["r²SCAN+rVV10, on the lowest structures that a search on learned potentials and DFT's relaxations found. A mean or a change counts from the starting surface. RPBE and rev-vdW-DF2 are single points on the r²SCAN+rVV10 structures and lattice, and of those only rev-vdW-DF2 has dispersion. The cell keeps the untreated lattice, so a modified layer can be strained. Energies have no zero-point, thermal or spin–orbit terms, and none is a barrier. These values haven't been checked against measurements. The starting surface is a rearranged form, which a search with nothing added found below the surface as it was first made. A rebuilt layer's shift of levels depends on the structure that its search ended in, which all the methods share. In 76 such layers a second search moved it by a mean 22% (0.24 eV) in r²SCAN+rVV10, and by up to 2 eV, with a change of sign. It moved 78 plain overlayers' shifts by a mean 4%, and seven of those by 0.05 to 0.5 eV."], "members": [{"member": "0.6 per nm², or 1/8 for each (1×1) cell of the unreconstructed face", "r²SCAN+rVV10": 0.04, "RPBE": 0.04, "rev-vdW-DF2": 0.03}, {"member": "3.8 per nm², or 3/4 for each (1×1) cell of the unreconstructed face", "r²SCAN+rVV10": 0.11, "RPBE": 0.1, "rev-vdW-DF2": 0.13}, {"member": "5.1 per nm², or 1 for each (1×1) cell of the unreconstructed face", "r²SCAN+rVV10": 0.02, "RPBE": 0.01, "rev-vdW-DF2": 0.04}, {"member": "7.7 per nm², or 3/2 for each (1×1) cell of the unreconstructed face", "r²SCAN+rVV10": 0.17, "RPBE": 0.16, "rev-vdW-DF2": 0.25}, {"member": "11.5 per nm², or 9/4 for each (1×1) cell of the unreconstructed face", "r²SCAN+rVV10": 0.03, "RPBE": 0.04, "rev-vdW-DF2": 0.12}, {"member": "15.3 per nm², or 3 for each (1×1) cell of the unreconstructed face", "r²SCAN+rVV10": -0.1, "RPBE": -0.1, "rev-vdW-DF2": 0.01}], "agreement": {"margin": 0.03, "all methods": {"on_each_member's_sign": {"agree": 2, "disagree": 0, "too_close_to_tell": 4}, "on_each_pair's_order": {"agree": 9, "disagree": 0, "too_close_to_tell": 6}}, "RPBE against r²SCAN+rVV10": {"on_each_member's_sign": {"agree": 4, "disagree": 0, "too_close_to_tell": 2}, "on_each_pair's_order": {"agree": 12, "disagree": 0, "too_close_to_tell": 3}, "mean_difference": -0.00333, "mean_absolute_difference_as_percent_of_the_mean_size": 8.5, "mean_absolute_difference_in_changes_between_members_as_percent_of_their_mean_size": 8.6}, "rev-vdW-DF2 against r²SCAN+rVV10": {"on_each_member's_sign": {"agree": 2, "disagree": 0, "too_close_to_tell": 4}, "on_each_pair's_order": {"agree": 9, "disagree": 0, "too_close_to_tell": 6}, "mean_difference": 0.0517, "mean_absolute_difference_as_percent_of_the_mean_size": 70.2, "mean_absolute_difference_in_changes_between_members_as_percent_of_their_mean_size": 53.4}}}, {"quantity": "the energy to take off Ti(g), in eV", "methods_and_checks": ["r²SCAN+rVV10. Each value is one local removal from the lowest structure that a search found, with ligands from within 5 Å. What stays behind was only relaxed, so a value is an upper bound, and can jump by several eV between members with the atom that was within reach and how well its hole heals. All the methods share those structures, so their agreement doesn't make such a jump a trend in etching. None has been checked against a measurement. RPBE and rev-vdW-DF2 are single points on the r²SCAN+rVV10 structures and lattice, and of those only rev-vdW-DF2 has dispersion. The cell keeps the untreated lattice, so a modified layer can be strained. Energies have no zero-point, thermal or spin–orbit terms, and none is a barrier."], "members": [{"member": "0.6 per nm², or 1/8 for each (1×1) cell of the unreconstructed face", "note": "Bonds cut: 1 Ti–Ti, 5 Si–Ti and 1 Ti–N.", "r²SCAN+rVV10": 6.75, "RPBE": 6.57, "rev-vdW-DF2": 7.09}, {"member": "3.8 per nm², or 3/4 for each (1×1) cell of the unreconstructed face", "note": "Bonds cut: 4 Si–Ti and 2 Ti–N.", "r²SCAN+rVV10": 7.73, "RPBE": 7.23, "rev-vdW-DF2": 7.98}, {"member": "5.1 per nm², or 1 for each (1×1) cell of the unreconstructed face", "note": "Bonds cut: 3 Ti–Ti, 4 Si–Ti and 1 Ti–N.", "r²SCAN+rVV10": 7.3, "RPBE": 6.97, "rev-vdW-DF2": 7.77}, {"member": "7.7 per nm², or 3/2 for each (1×1) cell of the unreconstructed face", "note": "Bonds cut: 8 Si–Ti and 1 Ti–N.", "r²SCAN+rVV10": 6.55, "RPBE": 6.25, "rev-vdW-DF2": 6.87}, {"member": "11.5 per nm², or 9/4 for each (1×1) cell of the unreconstructed face", "note": "Bonds cut: 8 Si–Ti and 1 Ti–N.", "r²SCAN+rVV10": 6.35, "RPBE": 6.15, "rev-vdW-DF2": 6.82}, {"member": "15.3 per nm², or 3 for each (1×1) cell of the unreconstructed face", "note": "Bonds cut: 4 Si–Ti and 2 Ti–N.", "r²SCAN+rVV10": 7.7, "RPBE": 7.07, "rev-vdW-DF2": 7.97}], "agreement": {"margin": 0.03, "all methods": {"on_each_member's_sign": {"agree": 6, "disagree": 0}, "on_each_pair's_order": {"agree": 14, "disagree": 0, "too_close_to_tell": 1}}, "RPBE against r²SCAN+rVV10": {"on_each_member's_sign": {"agree": 6, "disagree": 0}, "on_each_pair's_order": {"agree": 14, "disagree": 0, "too_close_to_tell": 1}, "mean_difference": -0.357, "mean_absolute_difference_as_percent_of_the_mean_size": 5.0, "mean_absolute_difference_in_changes_between_members_as_percent_of_their_mean_size": 29.2}, "rev-vdW-DF2 against r²SCAN+rVV10": {"on_each_member's_sign": {"agree": 6, "disagree": 0}, "on_each_pair's_order": {"agree": 14, "disagree": 0, "too_close_to_tell": 1}, "mean_difference": 0.353, "mean_absolute_difference_as_percent_of_the_mean_size": 5.0, "mean_absolute_difference_in_changes_between_members_as_percent_of_their_mean_size": 15.8}}}]}